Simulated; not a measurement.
{"film": "amorphous InGaZnO₄ of low density (5.53 g/cm³)", "defect": "one added F", "series": "Added F atoms in amorphous InGaZnO₄ of low density (5.53 g/cm³), from site to site", "method": "Plane-wave PAW DFT in our DFT code, at the one k-point (¼, ¼, ¼) and at the film's own fixed lattice. r²SCAN found the structures, with the middle of a smooth cutoff at 330 eV in the searches and then at 540 eV. HSE06, DD-PBE0 and HISS are single points at those structures, at 510 eV. DD-PBE0 has 1/ε∞ = 0.292 of exact exchange, by the film's calculated ε∞, and HISS is a double range-separated hybrid. An even number of electrons was relaxed without spin, and then tested for a lower magnetic state in r²SCAN, but not in the hybrids. \"HSE06, relaxed\" is no single point, but has each structure converged again in HSE06. At each charge DFT relaxed starting structures about the site. Where a first round of those gave a form of the wanted sort, with an even number of electrons, a learned potential proposed more. The lowest form of that sort was taken, which needn't be the lowest in the cell. Where hops were searched, it then settled, step by step, into any lower minimum that it reaches with its charge kept, either over less than 0.2 eV or, if that minimum is no hop away, by a way no higher than its lowest hop. The film wasn't annealed about it. Only the ion F⁻ was searched, between the film's atoms or in the place of an O that it pushes out. The first starts lay within about 3.5 Å of the chosen O, and were followed wherever they relaxed to. A hop moves the defect by over 1.5 Å, or changes which anions are bonded to each other. It keeps its charge all the way, and in r²SCAN has a barrier back of at least 0.15 eV. Ways on which the charge leaves for a band weren't aimed at, and don't count. A move of under 2.5 Å counts only if the ion both loses a metal and gains one. Changing places with an O was hardly searched. A hop may only cross the void that it's in, and leaving that can take several times as much, so the lowest doesn't show how mobile it is. A hop's barrier is r²SCAN's highest saddle over the start, with no zero-point energy or correction for images. Where it has several, those within 0.1 eV of that one were tested too, and some lower ones, as where its prefactor is large. Its rate adds the waiting time over any of them that lengthens the wait by a quarter or more in some method. An untested one may still be the slowest. A rate is along that one way, and counts no time in any minimum but the start. A hop's end may fall further. A single hop may be undone, so these aren't the activation energies of diffusion. Climbing-image nudged elastic bands (NEBs) ran towards the likeliest neighbouring minima. A saddle was sought at each hump, and any that converged was relaxed down both sides, until saddles, or NEBs with no hump, joined the two ends, or a few rounds had run. The lowest hops found are given, with each sort of end in turn. Rates are from harmonic transition-state theory with quantum modes and no thermal expansion, times Skodje and Truhlar's tunnelling factor for a parabolic barrier. A prefactor is one saddle's rate divided by exp(−barrier/kT), so it includes the zero-point energy, which the barrier leaves out. Every method's rate has r²SCAN's prefactor, in which any other mode within 15 cm⁻¹ of zero counts as 15. The modes are the whole cell's, at the lower cutoff. Structures and charges are r²SCAN's. A way that was still unjoined after a few rounds of NEBs was dropped, unless those put it under every joined hop, in which case more were run. In, Ga and Zn count as bonded to O, F or N within 2.65, 2.35 and 2.5 Å, and to Cl within 0.35 more. Two anions are bonded within 2.1 Å, or 2.3 with Cl. A metal's count of O leaves out an added O₂. Its bond to O is broken or made if it passes that length by 0.15 Å on both sides.", "film's_making": "The film is modelled by 8 cubic, periodic and stoichiometric cells of 168 atoms, with no surface and no hydrogen of their own. A learned potential cooled each from a melt, at 10 K/ps from 1,900 to 700 K, in a swollen box that it then released, which left it less dense, with wider voids. r²SCAN relaxed the cells to zero pressure, though a cube keeps a shear stress of about 1 GPa, and aged them: it put a vacancy (neutral, and +2) or a proton at each O, or a hydride beside each metal atom, relaxed, undid that and relaxed again, and kept any form that was over 0.04 eV lower with no O–O or metal–metal bond. A wider search can still find lower ones. A sputtered or ALD film isn't made so, and its structure may differ.", "known_errors": "At 14 sites of seven such defects in two compositions, r²SCAN's search was repeated with about twice the starts and paths. Two, of F and Cl in an O's place, found lower starts and hadn't ended. Of the others' 14 lowest barriers, eight stayed within 0.05 eV, and six fell, by 3 to 23%, so a lower hop is often missed. Converged again in cells four times as large, in r²SCAN at the lower cutoff, 13 barriers moved by 0.06 eV (root mean square; 4% of their mean), and one of them by about 20%. Another, which moves 26 atoms, didn't converge there. At the same structures, 94 r²SCAN barriers, none of them O₂'s, differed in VASP by 0.05 eV (root mean square; 4% of their mean), and the oxide ion's by 9%. Against the RPA at the same structures, 131 barriers of F, Cl, N₂ and the oxide ion differed by 8% in r²SCAN, 4% in HSE06, 5% in DD-PBE0 and 14% in HISS (root mean squares, over their mean of 1.3 eV). These defects' prefactors weren't tested, and nor was the harmonic approximation.", "lab_check": "We know of no measured barrier or rate that is surely this defect's, so these values are unchecked.", "cell": {"atoms": "In24 Ga24 Zn24 O96", "side_Å": 13.27, "film's_density_g/cm³": 5.53}, "site": "cell 6, site 164, an O that was chosen at random, apart from its cell's others", "charges": [{"charge": "−1", "start": {"it_is": "a fluoride ion", "its_anions": [{"atom": "F", "its_metals_(and_how_many_O_each_has)": "Ga at 2.00 Å (4 O), In at 2.20 Å (5 O)", "Bader_charge_e": -0.81}]}, "search": "21 relaxations at neighbouring places, 31 NEBs and 33 saddles, some of which may be the same", "hops": [{"hop": "F moves to another place", "its_move_Å": 3.31, "its_metals": {"kept": "none", "lost": "InGa", "gained": "InZn"}, "saddles_on_the_way": 1, "film's_change": {"furthest_move": "F by 3.31 Å", "move_over_0.5_Å": "1 F and 4 O", "bonds_broken": "1 In–O, 1 Ga–O and 1 Zn–O"}, "saddle": {"its_unstable_mode_moves_most": "F", "its_anions": [{"atom": "F", "its_metals_(and_how_many_O_each_has)": "Zn at 2.09 Å (4 O), Zn at 2.45 Å (5 O)", "Bader_charge_e": -0.82}], "atoms_within_3.5_Å_of_the_moving_F_xyz": "F 0.00 0.00 0.00; Zn -1.24 1.05 1.31; Zn -1.70 -0.43 -1.71; O -2.33 0.95 -0.44; Ga 0.39 -1.49 2.07; Ga 1.49 0.26 -2.10; O 1.83 -0.38 1.91; O -0.08 1.17 -2.40; O -1.10 -0.42 2.51; O 2.24 -1.16 -1.19; O -0.41 -1.72 -2.35; In 0.79 -2.71 -0.94; O 0.25 -2.89 0.96; In -1.29 2.62 -1.36; O -0.62 2.99 1.60", "imaginary_wavenumber_cm⁻¹": 81}, "end": {"it_is": "a fluoride ion", "its_anions": [{"atom": "F", "its_metals_(and_how_many_O_each_has)": "Zn at 2.10 Å (4 O), In at 2.26 Å (5 O)", "Bader_charge_e": -0.8}]}, "end_over_the_start_eV": {"r²SCAN": 0.5, "HSE06": 0.46, "DD-PBE0": 0.46, "HISS": 0.38, "HSE06, relaxed": 0.46}, "barrier_eV": {"r²SCAN": 0.91, "HSE06": 0.86, "DD-PBE0": 0.86, "HISS": 0.83, "HSE06, relaxed": 0.87}, "barrier's_range_across_methods": {"eV": 0.08, "percent_of_their_mean": 9}, "zero-point_change_eV": -0.02, "rates": {"100 °C": {"prefactor_THz": 57.0, "log10_of_the_rate_per_second": {"r²SCAN": 1.5, "HSE06": 2.1, "DD-PBE0": 2.1, "HISS": 2.6, "HSE06, relaxed": 2.0}, "range_in_decades": 1.1}, "250 °C": {"prefactor_THz": 58.0, "log10_of_the_rate_per_second": {"r²SCAN": 5.0, "HSE06": 5.5, "DD-PBE0": 5.4, "HISS": 5.8, "HSE06, relaxed": 5.4}, "range_in_decades": 0.8}, "400 °C": {"prefactor_THz": 58.0, "log10_of_the_rate_per_second": {"r²SCAN": 7.0, "HSE06": 7.3, "DD-PBE0": 7.3, "HISS": 7.6, "HSE06, relaxed": 7.3}, "range_in_decades": 0.6}}}, {"hop": "F moves to another place", "its_move_Å": 3.97, "its_metals": {"kept": "none", "lost": "InGa", "gained": "In2Zn"}, "saddles_on_the_way": 1, "film's_change": {"furthest_move": "F by 3.97 Å", "move_over_0.5_Å": "1 F, 6 O and 1 Zn", "bonds_broken": "2 In–O, 1 Ga–O and 2 Zn–O"}, "saddle": {"its_unstable_mode_moves_most": "O", "its_anions": [{"atom": "F", "its_metals_(and_how_many_O_each_has)": "Zn at 1.93 Å (3 O), Ga at 2.09 Å (4 O)", "Bader_charge_e": -0.8}], "moving_O's_metals": "Ga at 1.78 Å (4 O), In at 1.97 Å (5 O)", "atoms_within_3.5_Å_of_the_moving_O_xyz": "O 0.00 0.00 0.00; Ga 0.31 1.17 1.31; In 0.72 -0.13 -1.83; O -0.36 -0.05 2.68; F -2.68 1.08 0.54; O 1.60 2.41 0.80; O -0.56 -1.79 -2.34; O -1.04 2.31 1.97; O 2.11 1.49 -2.07; Ga -2.27 -1.22 -2.14; Zn -1.37 -3.09 -0.09; Ga -2.11 0.79 2.53; O -0.47 0.90 -3.23; O 2.34 -1.54 -2.09; O 3.42 0.08 0.69", "imaginary_wavenumber_cm⁻¹": 48}, "end": {"it_is": "a fluoride ion", "its_anions": [{"atom": "F", "its_metals_(and_how_many_O_each_has)": "Zn at 2.12 Å (3 O), In at 2.23 Å (5 O), In at 2.41 Å (4 O)", "Bader_charge_e": -0.82}]}, "end_over_the_start_eV": {"r²SCAN": 0.84, "HSE06": 0.84, "DD-PBE0": 0.84, "HISS": 0.81, "HSE06, relaxed": 0.84}, "barrier_eV": {"r²SCAN": 1.18, "HSE06": 1.15, "DD-PBE0": 1.17, "HISS": 1.16, "HSE06, relaxed": 1.15}, "barrier's_range_across_methods": {"eV": 0.03, "percent_of_their_mean": 2}, "zero-point_change_eV": -0.01, "rates": {"100 °C": {"prefactor_THz": 11.0, "log10_of_the_rate_per_second": {"r²SCAN": -2.9, "HSE06": -2.5, "DD-PBE0": -2.7, "HISS": -2.7, "HSE06, relaxed": -2.5}, "range_in_decades": 0.4}, "250 °C": {"prefactor_THz": 11.0, "log10_of_the_rate_per_second": {"r²SCAN": 1.7, "HSE06": 2.0, "DD-PBE0": 1.8, "HISS": 1.8, "HSE06, relaxed": 2.0}, "range_in_decades": 0.3}, "400 °C": {"prefactor_THz": 11.0, "log10_of_the_rate_per_second": {"r²SCAN": 4.2, "HSE06": 4.4, "DD-PBE0": 4.3, "HISS": 4.3, "HSE06, relaxed": 4.4}, "range_in_decades": 0.2}}}], "barriers_of_the_other_hops_that_were_found,_in_r²SCAN_at_the_lower_cutoff_eV": [1.24, 1.6, 2.12, 2.17, 2.29], "notes": ["r²SCAN's search also met a minimum 0.12 eV under the start, with the defect 4.5 Å away and 5 of the atoms moved by over 0.5 Å."]}], "note_on_the_runs": "A run of rough relaxations has up to four, with the time of all and the steps of the longest.", "run_times": ["rough r²SCAN relaxations of a search, in our DFT code, 6 runs (169 atoms): 173 to 2,353 s each on 4 vCPUs (AMD EPYC, Intel Xeon).", "rough r²SCAN bands, with their saddles and descents, in our DFT code, 31 runs (169 atoms): 338 to 11,261 s each on 4 vCPUs (AMD EPYC, Intel Xeon).", "r²SCAN saddle search and single point, in our DFT code, 2 runs (169 atoms): 263 to 328 s each on 8 vCPUs (AMD EPYC, Intel Xeon).", "single points in HSE06, DD-PBE0, HISS, with the search for lower states, in our DFT code, 4 runs (169 atoms): 42 to 48 s each on one H100.", "HSE06 saddle search and single point, in our DFT code, 2 runs (169 atoms): 32 to 45 s each on one H100.", "r²SCAN relaxation and single point, in our DFT code, 2 runs (169 atoms): 224 to 267 s each on 8 vCPUs (AMD EPYC, Intel Xeon).", "HSE06 relaxation and single point, in our DFT code, 2 runs (169 atoms): 24 to 27 s each on one H100.", "the whole cell's rough r²SCAN force constants, by finite differences, in our DFT code, 3 runs (169 atoms): 230 to 232 s each on one H100."]}